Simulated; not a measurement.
{"series": "Ordered monolayers: R = ethyl; bare Ta(110); 5.21 molecules per nm²", "what_changes": "the head", "about": "These values are gathered from the members' own records, and the series may have further members that aren't given here. A pair of members is compared in the methods that have both. The methods disagree on it if two put it in opposite orders, each by more than any stated margin, and it's otherwise too close to tell if one is within that margin. Signs are counted likewise. A percentage is null where the mean size is within the margin. Agreement between methods doesn't show that they're right.", "quantities": [{"quantity": "the energy of the equation, per molecule, in eV", "methods_and_checks": ["Plane-wave PAW DFT in VASP 6.6.1, at 0 K with no vibrations. rev-vdW-DF2 relaxed the structures, and r²SCAN+rVV10, optB88-vdW and BEEF-vdW are single points on those. These calculations missed our marks against measured monolayers, as their changes of work function are off by 69 to 87%, mostly too negative, and their energies are unchecked. A second, harder search of 55 random layers found a packing over 0.1 eV lower for 3 of them, by up to 0.3 eV (16%). It moved their changes of work function, which depend strongly on the packing, by about 0.14 eV (12%) on average, and by up to 1.6 eV."], "members": [{"member": "R–COOH → RCOO* + ½ H₂", "note": "A carboxylate has bent over, and binds through its carbon too, with two single C–O bonds. Its dipole is unlike the upright form's.", "rev-vdW-DF2": -3.29, "r²SCAN+rVV10": -3.64, "optB88-vdW": -3.36, "BEEF-vdW": -2.73}, {"member": "R–PO(OH)₂ → RPO₃H* + ½ H₂", "rev-vdW-DF2": -3.02, "r²SCAN+rVV10": -3.29, "optB88-vdW": -3.2, "BEEF-vdW": -2.44}, {"member": "R–SH → RS* + ½ H₂", "rev-vdW-DF2": -2.74, "r²SCAN+rVV10": -3.02, "optB88-vdW": -2.72, "BEEF-vdW": -2.36}], "agreement": {"margin": 0.1, "all methods": {"on_each_member's_sign": {"agree": 3, "disagree": 0}, "on_each_pair's_order": {"agree": 2, "disagree": 0, "too_close_to_tell": 1}}, "r²SCAN+rVV10 against rev-vdW-DF2": {"on_each_member's_sign": {"agree": 3, "disagree": 0}, "on_each_pair's_order": {"agree": 3, "disagree": 0}, "mean_difference": -0.3, "mean_absolute_difference_as_percent_of_the_mean_size": 9.9, "mean_absolute_difference_in_changes_between_members_as_percent_of_their_mean_size": 14.5}, "optB88-vdW against rev-vdW-DF2": {"on_each_member's_sign": {"agree": 3, "disagree": 0}, "on_each_pair's_order": {"agree": 3, "disagree": 0}, "mean_difference": -0.0767, "mean_absolute_difference_as_percent_of_the_mean_size": 3.0, "mean_absolute_difference_in_changes_between_members_as_percent_of_their_mean_size": 36.4}, "BEEF-vdW against rev-vdW-DF2": {"on_each_member's_sign": {"agree": 3, "disagree": 0}, "on_each_pair's_order": {"agree": 2, "disagree": 0, "too_close_to_tell": 1}, "mean_difference": 0.507, "mean_absolute_difference_as_percent_of_the_mean_size": 16.8, "mean_absolute_difference_in_changes_between_members_as_percent_of_their_mean_size": 36.4}}}, {"quantity": "the change of work function, in eV", "methods_and_checks": ["Plane-wave PAW DFT in VASP 6.6.1, at 0 K with no vibrations. rev-vdW-DF2 relaxed the structures, and r²SCAN+rVV10, optB88-vdW and BEEF-vdW are single points on those. These calculations missed our marks against measured monolayers, as their changes of work function are off by 69 to 87%, mostly too negative, and their energies are unchecked. A second, harder search of 55 random layers found a packing over 0.1 eV lower for 3 of them, by up to 0.3 eV (16%). It moved their changes of work function, which depend strongly on the packing, by about 0.14 eV (12%) on average, and by up to 1.6 eV."], "members": [{"member": "R–COOH → RCOO* + ½ H₂", "note": "A carboxylate has bent over, and binds through its carbon too, with two single C–O bonds. Its dipole is unlike the upright form's.", "rev-vdW-DF2": -1.3, "r²SCAN+rVV10": -1.44, "optB88-vdW": -1.21, "BEEF-vdW": -1.17}, {"member": "R–PO(OH)₂ → RPO₃H* + ½ H₂", "rev-vdW-DF2": -2.82, "r²SCAN+rVV10": -3.04, "optB88-vdW": -2.8, "BEEF-vdW": -2.75}, {"member": "R–SH → RS* + ½ H₂", "rev-vdW-DF2": -2.47, "r²SCAN+rVV10": -2.7, "optB88-vdW": -2.44, "BEEF-vdW": -2.37}], "agreement": {"margin": 0.3, "all methods": {"on_each_member's_sign": {"agree": 3, "disagree": 0}, "on_each_pair's_order": {"agree": 3, "disagree": 0}}, "r²SCAN+rVV10 against rev-vdW-DF2": {"on_each_member's_sign": {"agree": 3, "disagree": 0}, "on_each_pair's_order": {"agree": 3, "disagree": 0}, "mean_difference": -0.197, "mean_absolute_difference_as_percent_of_the_mean_size": 9.0, "mean_absolute_difference_in_changes_between_members_as_percent_of_their_mean_size": 5.9}, "optB88-vdW against rev-vdW-DF2": {"on_each_member's_sign": {"agree": 3, "disagree": 0}, "on_each_pair's_order": {"agree": 3, "disagree": 0}, "mean_difference": 0.0467, "mean_absolute_difference_as_percent_of_the_mean_size": 2.1, "mean_absolute_difference_in_changes_between_members_as_percent_of_their_mean_size": 4.6}, "BEEF-vdW against rev-vdW-DF2": {"on_each_member's_sign": {"agree": 3, "disagree": 0}, "on_each_pair's_order": {"agree": 3, "disagree": 0}, "mean_difference": 0.1, "mean_absolute_difference_as_percent_of_the_mean_size": 4.6, "mean_absolute_difference_in_changes_between_members_as_percent_of_their_mean_size": 3.9}}}]}